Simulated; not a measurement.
{"film": "amorphous Ga–Zn oxide (Ga:Zn = 5:1)", "defect": "one Cl in place of an O", "method": "Plane-wave PAW DFT in our DFT code, at the one k-point (¼, ¼, ¼) and at the film's own fixed lattice. r²SCAN found the structures, with the middle of a smooth cutoff at 330 eV in the searches and then at 540 eV. HSE06, DD-PBE0 and HISS are single points at those structures, at 510 eV. DD-PBE0 has 1/ε∞ = 0.309 of exact exchange, by the film's calculated ε∞, and HISS is a double range-separated hybrid. An even number of electrons was relaxed without spin, and then tested for a lower magnetic state in r²SCAN, but not in the hybrids. \"HSE06, relaxed\" is no single point, but has each structure converged again in HSE06. At each charge DFT relaxed starting structures about the site. Where a first round of those gave a form of the wanted sort, with an even number of electrons, a learned potential proposed more. The lowest form of that sort was taken, which needn't be the lowest in the cell. Where hops were searched, it then settled, step by step, into any lower minimum that it reaches with its charge kept, either over less than 0.2 eV or, if that minimum is no hop away, by a way no higher than its lowest hop. The film wasn't annealed about it. At +1 it's the ion Cl⁻ at the chosen O's site, or within 2.5 Å of it. At −1, r²SCAN searched for a form that traps two further electrons on metals, of which one lies within 4.2 Å of that site or of the ion. Where there is none, or the level (+1/−1) lies over the conduction edge, it's a shallow donor as far as this search shows, and any such trap is at most metastable. Its starts had the ion at or beside its site, so that form and level are for an ion that has had no time to diffuse away. Parting into a neutral vacancy and a distant ion is often lower, and is estimated apart, where both were calculated. That adds the vacancy's formation energy to that of the added ion that is its cell's lowest in r²SCAN, with no interaction or barrier. Charge 0 wasn't searched, since all three traps of one electron that we tested gave it to the band in a larger cell. A hop moves the defect by over 1.5 Å, or changes which anions are bonded to each other. It keeps its charge all the way, and in r²SCAN has a barrier back of at least 0.15 eV. Ways on which the charge leaves for a band weren't aimed at, and don't count. A move of under 2.5 Å counts only if the ion both loses a metal and gains one. Changing places with an O was hardly searched. A hop may only cross the void that it's in, and leaving that can take several times as much, so the lowest doesn't show how mobile it is. Its hops were aimed at places between the film's atoms. Most leave its own site vacant, though an O may move in. Those by way of a second vacancy, which may be far lower, weren't searched. A hop's barrier is r²SCAN's highest saddle over the start, with no zero-point energy or correction for images. Where it has several, those within 0.1 eV of that one were tested too, and some lower ones, as where its prefactor is large. Its rate adds the waiting time over any of them that lengthens the wait by a quarter or more in some method. An untested one may still be the slowest. A rate is along that one way, and counts no time in any minimum but the start. A hop's end may fall further. A single hop may be undone, so these aren't the activation energies of diffusion. Rates are from harmonic transition-state theory with quantum modes and no thermal expansion, times Skodje and Truhlar's tunnelling factor for a parabolic barrier. A prefactor is one saddle's rate divided by exp(−barrier/kT), so it includes the zero-point energy, which the barrier leaves out. Every method's rate has r²SCAN's prefactor, in which any other mode within 15 cm⁻¹ of zero counts as 15. A hop is a site's lowest of its sort in r²SCAN, even where the defect would sooner ionise. A site has no value where none of that sort was converged, and may have none where its search suggests a lower one, so those that have one needn't be typical. Nor has it one in a method in which the hop is shallow, with a filled level at its start or a counted saddle over the conduction edge or within 0.3 eV of it. Of a site's hops that end with the same sort of bonds among anions, only the lowest counts, and none does where a lower way was left unjoined. Two sites that lead to one form and hop count once. Each quantity is over the sites that have it in all the methods shown, if there are at least four, and a method that lacks over a fifth of its sites isn't shown. Any groups are by the metals about the defect's anion at the start.", "film's_making": "The film is modelled by 8 cubic, periodic and stoichiometric cells of 174 atoms, with no surface and no hydrogen of their own. A learned potential cooled each from a melt, at 10 K/ps from 1,900 to 700 K, at no pressure. r²SCAN relaxed the cells to zero pressure, though a cube keeps a shear stress of about 1 GPa, and aged them: it put a vacancy (neutral, and +2) or a proton at each O, or a hydride beside each metal atom, relaxed, undid that and relaxed again, and kept any form that was over 0.04 eV lower with no O–O or metal–metal bond. A wider search can still find lower ones. A sputtered or ALD film isn't made so, and its structure may differ.", "known_errors": {"hops": "At 14 sites of seven such defects in two compositions, r²SCAN's search was repeated with about twice the starts and paths. Two, of F and Cl in an O's place, found lower starts and hadn't ended. Of the others' 14 lowest barriers, eight stayed within 0.05 eV, and six fell, by 3 to 23%, so a lower hop is often missed. Converged again in cells four times as large, in r²SCAN at the lower cutoff, 13 barriers moved by 0.06 eV (root mean square; 4% of their mean), and one of them by about 20%. Another, which moves 26 atoms, didn't converge there. At the same structures, 94 r²SCAN barriers, none of them O₂'s, differed in VASP by 0.05 eV (root mean square; 4% of their mean), and the oxide ion's by 9%. Against the RPA at the same structures, 131 barriers of F, Cl, N₂ and the oxide ion differed by 8% in r²SCAN, 4% in HSE06, 5% in DD-PBE0 and 14% in HISS (root mean squares, over their mean of 1.3 eV). These defects' prefactors weren't tested, and nor was the harmonic approximation."}, "lab_check": {"hops": "We know of no measured barrier or rate that is surely this defect's, so these values are unchecked."}, "density_g/cm³": 5.2, "sites": "8 in 8 cells, each an O that was chosen at random, apart from its cell's others", "of_which_are_in_a_lower_form_of_their_cell,_to_which_the_defect_led,_and_needn't_be_typical": 1, "sites_at_which_a_hop_was_found,_by_charge": {"+1": 8}, "the barrier of the lowest hop found at charge +1 (Cl moves to another place), in eV": {"sites": 8, "mean": {"r²SCAN": 1.64, "HSE06": 1.64, "DD-PBE0": 1.65, "HISS": 1.65, "HSE06, relaxed": 1.64}, "standard_deviation": {"r²SCAN": 0.98, "HSE06": 1.0, "DD-PBE0": 0.98, "HISS": 0.97, "HSE06, relaxed": 1.0}, "least": {"r²SCAN": 0.42, "HSE06": 0.44, "DD-PBE0": 0.45, "HISS": 0.47, "HSE06, relaxed": 0.44}, "most": {"r²SCAN": 3.65, "HSE06": 3.7, "DD-PBE0": 3.65, "HISS": 3.59, "HSE06, relaxed": 3.69}}, "log10 of the rate per second of the lowest hop found at charge +1 (Cl moves to another place), at 100 °C": {"sites": 8, "mean": {"r²SCAN": -9.2, "HSE06": -9.3, "DD-PBE0": -9.4, "HISS": -9.5, "HSE06, relaxed": -9.3}, "standard_deviation": {"r²SCAN": 13.6, "HSE06": 13.8, "DD-PBE0": 13.5, "HISS": 13.3, "HSE06, relaxed": 13.8}}, "log10 of the rate per second of the lowest hop found at charge +1 (Cl moves to another place), at 250 °C": {"sites": 8, "mean": {"r²SCAN": -2.8, "HSE06": -2.9, "DD-PBE0": -3.0, "HISS": -3.0, "HSE06, relaxed": -2.9}, "standard_deviation": {"r²SCAN": 9.8, "HSE06": 9.9, "DD-PBE0": 9.7, "HISS": 9.5, "HSE06, relaxed": 9.9}}, "log10 of the rate per second of the lowest hop found at charge +1 (Cl moves to another place), at 400 °C": {"sites": 8, "mean": {"r²SCAN": 0.7, "HSE06": 0.6, "DD-PBE0": 0.6, "HISS": 0.5, "HSE06, relaxed": 0.6}, "standard_deviation": {"r²SCAN": 7.6, "HSE06": 7.7, "DD-PBE0": 7.6, "HISS": 7.4, "HSE06, relaxed": 7.7}}}